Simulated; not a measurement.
{"formula": "FrSbCl6", "space_group": "C2/c", "property": "band gap", "method": {"name": "HSE06, without phonons or spin–orbit coupling, but for the values that name the coupling", "program": "dft", "known_error": "In our tests on 31 oxides and halides of Zn, Cd, Ga, In, Ge, Sn or Sb, HSE06's gap was nearly always narrower than the measured one, by 0.55 eV on average."}, "notes": ["The change that spin–orbit coupling makes to the gap is from HSE06 made self-consistent with it.", "The remaining notes are on the crystal's structure and ground state.", "Rough estimates, from structures that learned potentials relaxed, put some other structures of this formula higher, and DFT didn't calculate them.", "Nearly all the compounds of Fr from which the hull is built are copies of like elements' compounds, so a missing competing phase is likelier than usual."], "values": {"band_gap_eV": 3.4, "gap_type": "direct", "valence_top_at": "Γ", "conduction_bottom_at": "Γ", "least_direct_gap_eV": 3.4, "band_gap_with_spin_orbit_eV": 3.38, "least_direct_gap_with_spin_orbit_eV": 3.38}, "structure": {"cell": {"a": 12.283, "b": 6.411, "c": 12.39, "beta": 102.4}, "sites": [["Fr", "4e", 0, 0.1216, 0.25], ["Sb", "4c", 0.25, 0.25, 0], ["Cl", "8f", 0.0761, 0.3785, 0.8944], ["Cl", "8f", 0.1566, 0.0554, 0.543], ["Cl", "8f", 0.215, 0.4207, 0.1611]], "relaxed_in": "r²SCAN+rVV10", "starting_structure": "a guess, made by putting other elements into another crystal's structure, with its cell estimated from like compounds, by learned potentials and a fit to DFT's volumes"}, "ground_state": {"method": "r²SCAN+rVV10", "program": "dft", "energy_above_hull_meV_per_atom": 0, "band_gap_eV": 2.49, "band_gap_with_spin_orbit_eV": 2.48, "magnetic_order": "none"}, "run_times": {"this_property": ["HSE06 single point with band energies (16 atoms, 24 k-points, bands at 4 k-points): 38 s on 32 vCPUs (Intel Xeon).", "HSE06 single point (16 atoms, 15 k-points): 25 s on 16 vCPUs (Intel Xeon).", "HSE06+SOC single point (16 atoms, 15 k-points): 10 min on 32 vCPUs (Intel Xeon).", "Together these used 5.9 vCPU-hours."]}}